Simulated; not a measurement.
{"material": "P6₃mc CdBr₂(0001) [4H polytype] on Fm-3m ThO₂(111)", "family": "junctions of semiconductors and insulators", "design": {"substrate": "ThO2", "film": "CdBr2", "fit": 1}, "method": "One abrupt interface between two stoichiometric slabs in vacuum, at 0 K, with the film strained to the substrate. Indices are on the axes of each space group's standard setting. Each crystal was relaxed beforehand in r²SCAN+rVV10 in VASP. The learned potential PET-MAD ranked its faces and endings, and with D3 chose the arrangement, and but for magnetic metals and some other magnets set the film's thinning and inner displacements and each slab's far face, which DFT holds as they are. r²SCAN+rVV10 in our DFT code (PAW, 480 eV, dipole correction) relaxed up to 6 Å on each side of the interface, and the same atoms of each slab alone, for up to three pairs of endings. The values are those of the pair with the highest work of separation less the cost of its two cuts, which is the potential's less what the bare slabs gain in DFT. Band edges are those of the unstrained bulk crystals in HSE06, plus any spin–orbit shift from r²SCAN in VASP, lined up by the atoms' potentials in each slab's middle, and followed to the interface along any field there.", "check_against_measurements": {"summary": "The valence offsets were compared with published measurements on 103 pairs, whatever face was measured, and the conduction offsets on 40, many of them derived from measured gaps. They were 0.91 and 0.93 eV off (root mean square). Half of the valence offsets were within 0.38 eV, but 19 missed by over 1 eV, and the worst by 3.9 eV. Sorted afterwards, those with a face that is said to be made neutral by a partly filled plane, or with a warning of a field, did no better than predicting no change, and those with a gap of over 6 eV were about 1.2 eV off. The work and the dipole are unchecked. About a fifth of the library was added after this comparison: most of its magnets, ordered alloys and semimetals, every crystal of over 24 atoms, and those with Pr, Nd or a noble gas.", "properties": {"valence offset": {"bar": "missed, with a mean error in a change of 0.92 eV, against a bar of 0.35 and 1.76 for predicting no change", "least_change_taken_as_resolved": "0.95 eV"}, "conduction offset": {"bar": "missed, with a mean error in a change of 0.70 eV, against a bar of 0.35 and 1.42 for predicting no change", "least_change_taken_as_resolved": "0.95 eV"}}}, "known_limit": "Our DFT code often warns that a k-mesh, which is shifted off Γ, lacks the crystal's symmetry. For 107 bulk crystals with that warning, the HSE06 gaps were within 0.1 eV of VASP's. Its effect on the slabs is untested.", "warnings": ["Nothing tests how far the two crystals would react in time, or whether this interface could be grown. Other faces, endings or oxygen contents can give very different values."], "substrate": {"formula": "ThO2", "space_group": "Fm-3m", "lattice_lengths_A": [5.59, 5.59, 5.59], "face": "(111)", "cells_in_the_ending": 1, "outer_planes_before_relaxing": "O, Th at 0.8 Å, O at 1.6 Å", "on_the_relaxed_bare_face": "each element's outermost atom lies at a depth of 0.0 Å for O and 0.8 Å for Th", "hse06_gap_eV": 6.03, "r2scan_rvv10_gap_without_spin_orbit_coupling_eV": 4.88, "spin_orbit_coupling_included": true, "bare_ionisation_energy_eV": 6.94, "bare_electron_affinity_eV": 0.91}, "film": {"formula": "CdBr2", "space_group": "P6_3mc", "lattice_lengths_A": [3.99, 3.99, 12.612], "face": "(0001)", "cells_in_the_ending": 1, "outer_planes_before_relaxing": "Br, Cd at 1.6 Å", "on_the_relaxed_bare_face": "each element's outermost atom lies at a depth of 0.0 Å for Br and 1.6 Å for Cd", "note": "The lattice lengths are the unstrained crystal's, and the bare levels the strained film's.", "hse06_gap_eV": 3.89, "r2scan_rvv10_gap_without_spin_orbit_coupling_eV": 3.42, "spin_orbit_coupling_included": true, "bare_ionisation_energy_eV": 7.82, "bare_electron_affinity_eV": 3.93}, "fit": "1 cell of CdBr₂(0001) on 1 of ThO₂(111), with [1-210] along [10-1], in 13.5 Å² and 30 atoms; the film is strained by −0.9% and −0.9% in the plane and +1.5% along its normal", "values": {"valence_offset_eV": -1.31, "conduction_offset_eV": -3.45, "work_of_separation_J_per_m2": 0.37, "shortest_distance_across_A": 3.48, "interface_dipole_eV": -0.42, "alignment": "staggered (type II), with the lower conduction edge in CdBr₂ and the higher valence edge in ThO₂"}, "standard_errors": {}, "definitions": {"valence_offset_eV": "The film's valence edge less the substrate's.", "conduction_offset_eV": "The film's conduction edge less the substrate's.", "work_of_separation_J_per_m2": "The energy to part the interface into two relaxed slabs, with the film still strained.", "shortest_distance_across_A": "The shortest distance between an atom of the substrate and one of the film.", "interface_dipole_eV": "How far joining raises the film's levels against the substrate's, from where a common vacuum level puts them."}, "search": ["the learned potential PET-MAD, with D3's dispersion, relaxed 32 placings, and has a work of separation of 0.49 J/m² for this one", "ThO₂ ends, before relaxing and in one cell of its face, in O, Th at 0.8 Å, O at 1.6 Å", "CdBr₂ ends, before relaxing and in one cell of its face, in Br, Cd at 1.6 Å", "this CdBr₂ is the 4H polytype, with four planes of anions to a repeat"], "other_endings": [], "bonding": "shortest distance across 3.48 Å (Br–Th, the film's atom first); contacts within 1.17 times their covalent radii and 0.7 Å of both atoms' shortest: Br–Th 7.4 per nm² at 3.48 Å", "structure": {"cell_A": [[3.952, 0.0, 0.0], [-1.976, 3.423, 0.0], [0.0, 0.0, 56.0]], "symbols": "O Th O O Th O O Th O O Th O O Th O O Th O Br Cd Br Br Cd Br Br Cd Br Br Cd Br", "substrate_atoms": 18, "positions_from_the_learned_potential_A": [[3.95, 0.0, 6.8], [1.97, 1.14, 7.54], [-0.0, 2.28, 8.38], [1.98, 1.14, 9.89], [-0.0, 2.28, 10.71], [-1.98, 3.42, 11.52], [0.0, 2.28, 13.14], [-1.98, 3.42, 13.95], [1.98, 1.14, 14.75], [-1.98, 3.42, 16.37], [1.98, 1.14, 17.17], [0.0, 2.28, 17.98], [1.98, 1.14, 19.58], [0.0, 2.28, 20.42], [0.0, 0.0, 21.21], [0.01, 2.28, 22.74], [-1.97, 3.42, 23.6], [1.98, 1.14, 24.27], [2.01, 1.15, 49.2], [0.03, 2.29, 47.61], [0.03, 0.01, 46.03], [0.03, 2.29, 42.87], [2.01, 1.15, 41.28], [0.03, 0.01, 39.69], [2.0, 1.15, 36.48], [0.02, 2.29, 34.88], [0.02, 0.01, 33.29], [0.01, 2.29, 30.17], [1.98, 1.15, 28.65], [0.01, 0.01, 27.04]], "relaxed_positions_A": [[3.95, 0.0, 6.8], [1.97, 1.14, 7.54], [-0.0, 2.28, 8.38], [1.98, 1.14, 9.89], [-0.0, 2.28, 10.71], [-1.98, 3.42, 11.52], [0.0, 2.28, 13.14], [-1.98, 3.42, 13.95], [1.98, 1.14, 14.75], [-1.98, 3.42, 16.37], [1.98, 1.14, 17.17], [0.0, 2.28, 17.98], [1.98, 1.14, 19.6], [0.0, 2.28, 20.4], [0.0, -0.0, 21.23], [0.0, 2.28, 22.78], [-1.98, 3.42, 23.6], [1.98, 1.14, 24.36], [2.0, 1.15, 49.28], [0.02, 2.29, 47.7], [0.02, 0.01, 46.12], [0.02, 2.29, 42.96], [2.0, 1.14, 41.36], [0.02, 0.0, 39.77], [1.99, 1.15, 36.56], [0.01, 2.29, 34.97], [0.01, 0.01, 33.38], [0.01, 2.28, 30.22], [1.98, 1.14, 28.64], [0.0, 0.0, 27.08]], "largest_force_eV_per_A": 0.011}, "run_times": ["structure search with the learned potential PET-MAD and D3 (30 atoms): 60 s on 16 vCPUs (Intel Xeon).", "r²SCAN+rVV10 potentials and edges of a bulk crystal in our DFT code, 2 runs (3 to 6 atoms): 4 to 5 s each on 16 vCPUs (AMD EPYC).", "HSE06 band edges of a bulk crystal in our DFT code, 2 runs (3 to 6 atoms): 6 to 9 s each on 16 vCPUs (AMD EPYC).", "r²SCAN+rVV10 relaxation of a slab in our DFT code, 3 runs (12 to 30 atoms): 25 to 231 s each on 16 vCPUs (AMD EPYC).", "r²SCAN+rVV10 single point of a slab in our DFT code, 3 runs (12 to 30 atoms): 6 to 39 s each on 16 vCPUs (AMD EPYC)."]}